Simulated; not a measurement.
{"material": "R-3m Ti₅Al₂C₃(0001) on Pnma BaCu₂Se₂(100)", "family": "metals on semiconductors and insulators", "design": {"substrate": "BaCu2Se2", "film": "Ti5Al2C3", "fit": 1}, "method": "One abrupt interface between two stoichiometric slabs in vacuum, at 0 K, with the film strained to the substrate. Indices are on the axes of each space group's standard setting. Each crystal was relaxed beforehand in r²SCAN+rVV10 in VASP. The learned potential PET-MAD ranked its faces and endings, and with D3 chose the arrangement, and but for magnetic metals and some other magnets set the film's thinning and inner displacements and each slab's far face, which DFT holds as they are. r²SCAN+rVV10 in our DFT code (PAW, 480 eV, dipole correction) relaxed up to 6 Å on each side of the interface, and the same atoms of each slab alone, for up to three pairs of endings. The values are those of the pair with the highest work of separation less the cost of its two cuts, which is the potential's less what the bare slabs gain in DFT. Band edges are those of the unstrained bulk crystals in HSE06, plus any spin–orbit shift from r²SCAN in VASP, lined up by the atoms' potentials in each slab's middle, and followed to the interface along any field there.", "check_against_measurements": {"summary": "The barriers were compared with published measurements on 249 pairs, whatever face was measured and with a pair's two barriers related by its measured gap, and were 0.45 eV off for electrons and 0.53 for holes (root mean square), with the largest misses on wide gaps. Their differences between two substrates under one metal beat predicting none, though for electrons only narrowly without the gaps of over 5 eV, but those between two metals on one substrate didn't: they were 0.44 eV off against 0.38, though 70% of those measured at 0.2 eV or more had the right sign. The works were compared with those of 62 pairs, mostly from liquid drops on ceramics or glass and then raised by 28% (the median by which the solid metals' calculated surface energies exceed their liquids' measured surface tensions), and were 0.76 J/m² too high on average, most of all on nitrides, SiC and diamond, and their differences were worse than predicting none (1.04 against 0.54 J/m²). The dipole is unchecked. Where two metals' barriers were calculated to differ by 0.65 eV or more, the measured difference was typically a third of that, so a ranking of metals is the calculation's, and may not hold in real contacts. The 25 electron barriers that were calculated at 0.6 eV or less, with 1.5 eV or more for holes, were 0.5 eV too low on average. About a fifth of the library was added after this comparison: most of its magnets, ordered alloys and semimetals, every crystal of over 24 atoms, and those with Pr, Nd or a noble gas. Eleven electron barriers with those metals, seven of them Cr's, were then 0.77 eV off, or 0.43 without Cr on BN, which was 2.2 eV too low. Three more were stopped unfinished.", "properties": {"electron barrier": {"bar": "missed, with an error in a change of substrate of 0.63 eV, against a bar of 0.40 and 1.31 for predicting no change", "least_change_taken_as_resolved": "0.65 eV"}, "hole barrier": {"bar": "missed, with an error in a change of substrate of 0.80 eV, against a bar of 0.40 and 1.71 for predicting no change", "least_change_taken_as_resolved": "0.8 eV"}}, "failed": {"a barrier's change between two metals on one substrate": "an error of 0.44 eV, against a bar of 0.40 and 0.38 for predicting no change", "work of separation": "an error in a change of 1.04 J/m², against a bar of 0.45 and 0.54 for predicting no change"}}, "known_limit": "Against measurements of liquid metals on crystals with a gap, this method's works of separation did worse than predicting no change. They are those of ideal, clean faces, and can be many times the measured ones, above all on diamond, SiC and nitrides.", "warnings": ["Nothing tests how far the two crystals would react in time, or whether this interface could be grown. Other faces, endings or oxygen contents can give very different values."], "caution": "Some of these results are doubtful; see the notes after them.", "substrate": {"formula": "BaCu2Se2", "space_group": "Pnma", "lattice_lengths_A": [9.511, 4.175, 10.752], "face": "(100)", "cells_in_the_ending": 1, "outer_planes_before_relaxing": "Cu₂, Se at 0.5 Å, Se at 0.9 Å, Cu₂ at 1.4 Å", "on_the_relaxed_bare_face": "each element's outermost atom lies at a depth of 0.0 Å for Se, 0.3 Å for Cu and 2.9 Å for Ba", "hse06_gap_eV": 1.69, "r2scan_rvv10_gap_without_spin_orbit_coupling_eV": 1.0, "spin_orbit_coupling_included": true, "bare_ionisation_energy_eV": 5.6, "bare_electron_affinity_eV": 3.91}, "film": {"formula": "Ti5Al2C3", "space_group": "R-3m", "lattice_lengths_A": [3.061, 3.061, 48.44], "face": "(0001)", "cells_in_the_ending": 1, "outer_planes_before_relaxing": "Ti, C at 1.1 Å, Ti at 2.4 Å", "on_the_relaxed_bare_face": "each element's outermost atom lies at a depth of 0.0 Å for Ti, 1.0 Å for C and 7.0 Å for Al", "note": "The lattice lengths are the unstrained crystal's, and the bare levels the strained film's.", "bare_work_function_eV": 4.81}, "fit": "11 cells of Ti₅Al₂C₃(0001) on 2 of BaCu₂Se₂(100), with [41-50] along [010], in 89.8 Å² and 210 atoms; the film is strained by +4.2% and −3.5% in the plane and +0.0% along its normal", "values": {"electron_barrier_eV": 0.74, "hole_barrier_eV": 0.95, "work_of_separation_J_per_m2": 3.12, "shortest_distance_across_A": 2.49, "interface_dipole_eV": 0.17}, "standard_errors": {}, "definitions": {"electron_barrier_eV": "The substrate's conduction edge less the Fermi level.", "hole_barrier_eV": "The Fermi level less the substrate's valence edge.", "work_of_separation_J_per_m2": "The energy to part the interface into two relaxed slabs, with the film still strained.", "shortest_distance_across_A": "The shortest distance between an atom of the substrate and one of the film.", "interface_dipole_eV": "How far joining raises the film's levels against the substrate's, from where a common vacuum level puts them."}, "search": ["the learned potential PET-MAD, with D3's dispersion, relaxed 126 placings of 9 pairs of endings, and has a work of separation of 3.40 J/m² for this one", "BaCu₂Se₂ ends, before relaxing and in one cell of its face, in Cu₂, Se at 0.5 Å, Se at 0.9 Å, Cu₂ at 1.4 Å", "Ti₅Al₂C₃ ends, before relaxing and in one cell of its face, in Ti, C at 1.1 Å, Ti at 2.4 Å"], "other_endings": ["in the same DFT with BaCu₂Se₂ ending in Ba, Se at 0.8 Å, Cu₂ at 1.7 Å, Se at 2.1 Å (the cut goes through a plane of Ba₂, and leaves it partly filled, with Ba), which ranks 1.01 J/m² behind: electron barrier 1.28 eV, hole barrier 0.41 eV, dipole +1.72 eV and work of separation 2.15 J/m², with a bare ionisation energy of 3.51 eV for BaCu₂Se₂ and Ti–Cu nearest across (its joined cell's furthest atom, of Cu, moved 3.59 Å; less sure, for charge in r²SCAN's own bands, a rearranged joined cell, a rearranged bare slab and the start of a reaction or of mixing)"], "bonding": "shortest distance across 2.49 Å (Ti–Cu, the film's atom first); contacts within 1.17 times their covalent radii and 0.7 Å of both atoms' shortest: Ti–Cu 25.6 per nm² at 2.49–3.18 Å, Ti–Se 13.4 per nm² at 2.53–3.18 Å", "structure": {"cell_A": [[8.351, 0.0, 0.0], [0.0, 10.752, 0.0], [0.0, 0.0, 51.84]], "symbols": "Se Ba Ba Se Cu Cu Se Se Cu Cu Se Ba Ba Se Cu Cu Se Se Cu Cu Se Ba Ba Se Cu Cu Se Se Cu Cu Se Ba Ba Se Cu Cu Se Se Cu Cu Se Ba Ba Se Cu Cu Se Se Cu Cu Se Ba Ba Se Cu Cu Se Se Cu Cu Se Ba Ba Se Cu Cu Se Se Cu Cu Se Ba Ba Se Cu Cu Se Se Cu Cu Se Ba Ba Se Cu Cu Se Se Cu Cu Se Ba Ba Se Cu Cu Se Se Cu Cu Al Ti C Ti Al Ti C Ti C Ti Al Ti C Ti Al Ti C Ti C Ti Al Ti C Ti Al Ti C Ti C Ti Al Ti C Ti Al Ti C Ti C Ti Al Ti C Ti Al Ti C Ti C Ti Al Ti C Ti Al Ti C Ti C Ti Al Ti C Ti Al Ti C Ti C Ti Al Ti C Ti Al Ti C Ti C Ti Al Ti C Ti Al Ti C Ti C Ti Al Ti C Ti Al Ti C Ti C Ti Al Ti C Ti Al Ti C Ti C Ti", "substrate_atoms": 100, "positions_from_the_learned_potential_A": [[3.13, 4.97, 6.72], [1.04, 7.09, 7.56], [3.13, 2.05, 7.83], [1.04, 10.36, 8.29], [3.12, 4.95, 9.15], [3.13, 9.57, 9.35], [1.04, 3.57, 9.85], [3.13, 7.22, 10.17], [1.04, 1.12, 10.44], [1.04, 5.89, 10.75], [3.13, 0.39, 11.45], [1.04, 8.85, 12.26], [3.13, 3.47, 12.43], [1.04, 5.8, 13.21], [3.13, 0.47, 13.98], [3.13, 6.57, 14.2], [1.04, 1.82, 14.52], [3.13, 8.93, 14.93], [1.04, 4.18, 15.25], [1.04, 10.29, 15.46], [3.13, 4.96, 16.24], [1.04, 7.28, 17.02], [3.13, 1.91, 17.18], [1.04, 10.33, 17.96], [3.13, 4.91, 18.74], [3.13, 9.55, 18.95], [1.04, 3.55, 19.27], [3.13, 7.2, 19.68], [1.04, 1.2, 20.0], [1.04, 5.84, 20.22], [3.13, 0.42, 20.99], [1.04, 8.85, 21.77], [3.13, 3.47, 21.94], [1.04, 5.8, 22.72], [3.13, 0.47, 23.49], [3.13, 6.57, 23.71], [1.04, 1.82, 24.03], [3.13, 8.93, 24.44], [0.97, 4.21, 24.89], [1.08, 10.28, 24.9], [3.11, 5.03, 25.82], [1.02, 7.37, 26.48], [3.23, 2.02, 26.57], [1.21, 10.44, 27.4], [3.01, 3.95, 29.3], [3.12, 9.9, 29.04], [0.66, 3.26, 29.2], [3.02, 7.33, 29.16], [1.79, 1.13, 29.34], [1.2, 5.75, 29.4], [7.31, 4.97, 6.72], [5.22, 7.09, 7.56], [7.31, 2.05, 7.83], [5.22, 10.36, 8.29], [7.3, 4.95, 9.15], [7.31, 9.57, 9.35], [5.22, 3.57, 9.85], [7.31, 7.22, 10.17], [5.22, 1.12, 10.44], [5.21, 5.89, 10.75], [7.31, 0.39, 11.45], [5.22, 8.85, 12.26], [7.31, 3.47, 12.43], [5.22, 5.8, 13.21], [7.31, 0.47, 13.98], [7.31, 6.57, 14.2], [5.22, 1.82, 14.52], [7.31, 8.93, 14.93], [5.22, 4.18, 15.25], [5.22, 10.29, 15.46], [7.31, 4.96, 16.24], [5.22, 7.28, 17.02], [7.31, 1.91, 17.18], [5.22, 10.33, 17.96], [7.31, 4.91, 18.74], [7.31, 9.55, 18.95], [5.22, 3.55, 19.27], [7.31, 7.2, 19.68], [5.22, 1.2, 20.0], [5.22, 5.84, 20.22], [7.31, 0.42, 20.99], [5.22, 8.85, 21.77], [7.31, 3.47, 21.94], [5.22, 5.8, 22.72], [7.31, 0.47, 23.49], [7.31, 6.57, 23.71], [5.22, 1.82, 24.03], [7.31, 8.93, 24.44], [5.29, 4.27, 24.82], [5.22, 10.22, 24.79], [7.28, 4.93, 26.14], [5.21, 7.31, 26.57], [7.3, 1.76, 26.63], [5.01, 10.33, 27.19], [7.12, 5.12, 29.02], [8.17, 10.33, 29.36], [5.72, 2.07, 29.39], [7.36, 7.96, 29.33], [5.56, 9.87, 29.38], [4.78, 5.49, 29.37], [7.12, 3.33, 45.12], [6.6, 5.0, 42.89], [0.02, 4.69, 41.74], [7.1, 3.39, 40.6], [6.59, 5.04, 38.34], [7.1, 3.4, 36.06], [0.01, 4.68, 34.99], [6.58, 5.0, 33.68], [7.08, 3.35, 32.34], [0.03, 4.63, 31.38], [1.05, 1.38, 45.12], [0.53, 3.05, 42.89], [2.3, 2.74, 41.74], [1.03, 1.44, 40.6], [0.52, 3.09, 38.34], [1.02, 1.45, 36.06], [2.29, 2.73, 34.99], [0.5, 3.04, 33.71], [1.01, 1.41, 32.42], [2.26, 2.7, 31.38], [4.09, 2.36, 45.12], [3.57, 4.03, 42.89], [5.33, 3.71, 41.74], [4.07, 2.42, 40.6], [3.55, 4.07, 38.34], [4.06, 2.42, 36.06], [5.33, 3.71, 34.98], [3.57, 4.03, 33.69], [4.06, 2.4, 32.36], [5.31, 3.71, 31.25], [0.29, 9.2, 45.12], [8.12, 0.12, 42.89], [1.54, 10.55, 41.74], [0.27, 9.26, 40.6], [8.11, 0.16, 38.34], [0.26, 9.27, 36.06], [1.53, 10.55, 35.0], [8.11, 0.13, 33.7], [0.29, 9.21, 32.45], [1.55, 10.51, 31.42], [3.33, 10.18, 45.12], [2.81, 1.09, 42.89], [4.57, 0.78, 41.74], [3.31, 10.24, 40.6], [2.79, 1.13, 38.34], [3.3, 10.24, 36.06], [4.57, 0.78, 34.99], [2.81, 1.1, 33.7], [3.32, 10.21, 32.44], [4.55, 0.73, 31.26], [6.36, 0.4, 45.12], [5.84, 2.07, 42.89], [7.61, 1.76, 41.74], [6.34, 0.46, 40.6], [5.83, 2.11, 38.34], [6.34, 0.47, 36.06], [7.6, 1.76, 34.99], [5.83, 2.08, 33.66], [6.33, 0.45, 32.38], [7.6, 1.69, 31.22], [7.88, 6.27, 45.12], [7.36, 7.94, 42.89], [0.78, 7.62, 41.74], [7.86, 6.33, 40.6], [7.35, 7.98, 38.34], [7.85, 6.33, 36.06], [0.77, 7.62, 35.0], [7.36, 7.93, 33.72], [7.88, 6.31, 32.4], [0.78, 7.58, 31.3], [2.57, 7.24, 45.12], [2.05, 8.91, 42.89], [3.82, 8.6, 41.74], [2.55, 7.3, 40.6], [2.03, 8.95, 38.34], [2.54, 7.31, 36.06], [3.82, 8.6, 35.0], [2.05, 8.91, 33.71], [2.55, 7.3, 32.43], [3.83, 8.6, 31.34], [5.6, 8.22, 45.12], [5.08, 9.89, 42.89], [6.85, 9.58, 41.74], [5.58, 8.28, 40.6], [5.07, 9.93, 38.34], [5.58, 8.29, 36.06], [6.85, 9.57, 35.0], [5.07, 9.9, 33.7], [5.58, 8.24, 32.4], [6.88, 9.52, 31.42], [1.81, 4.31, 45.12], [1.29, 5.98, 42.89], [3.06, 5.67, 41.74], [1.79, 4.37, 40.6], [1.28, 6.02, 38.34], [1.78, 4.38, 36.06], [3.05, 5.66, 34.99], [1.28, 5.99, 33.71], [1.79, 4.36, 32.42], [3.05, 5.68, 31.37], [4.85, 5.29, 45.12], [4.32, 6.96, 42.89], [6.09, 6.65, 41.74], [4.82, 5.35, 40.6], [4.31, 7.0, 38.34], [4.82, 5.36, 36.06], [6.09, 6.63, 34.99], [4.33, 6.96, 33.69], [4.83, 5.35, 32.39], [6.18, 6.62, 31.31]], "relaxed_positions_A": [[3.13, 4.97, 6.72], [1.04, 7.09, 7.56], [3.13, 2.05, 7.83], [1.04, 10.36, 8.29], [3.12, 4.95, 9.15], [3.13, 9.57, 9.35], [1.04, 3.57, 9.85], [3.13, 7.22, 10.17], [1.04, 1.12, 10.44], [1.04, 5.89, 10.75], [3.13, 0.39, 11.45], [1.04, 8.85, 12.26], [3.13, 3.47, 12.43], [1.04, 5.8, 13.21], [3.13, 0.47, 13.98], [3.13, 6.57, 14.2], [1.04, 1.82, 14.52], [3.13, 8.93, 14.93], [1.04, 4.18, 15.25], [1.04, 10.29, 15.46], [3.13, 4.96, 16.24], [1.04, 7.28, 17.02], [3.13, 1.91, 17.18], [1.04, 10.33, 17.96], [3.13, 4.91, 18.74], [3.13, 9.55, 18.95], [1.04, 3.55, 19.27], [3.13, 7.2, 19.68], [1.04, 1.2, 20.0], [1.04, 5.84, 20.22], [3.13, 0.42, 20.99], [1.04, 8.85, 21.77], [3.13, 3.47, 21.94], [1.04, 5.8, 22.72], [3.13, 0.47, 23.49], [3.13, 6.57, 23.71], [1.04, 1.82, 24.03], [3.13, 8.93, 24.44], [1.01, 4.23, 24.83], [1.07, 10.3, 24.9], [3.13, 5.03, 25.8], [1.04, 7.37, 26.52], [3.21, 2.01, 26.62], [1.19, 10.42, 27.41], [2.98, 3.92, 29.35], [3.1, 9.96, 29.08], [0.63, 3.28, 29.23], [3.1, 7.34, 29.22], [1.71, 1.15, 29.36], [1.23, 5.79, 29.45], [7.31, 4.97, 6.72], [5.22, 7.09, 7.56], [7.31, 2.05, 7.83], [5.22, 10.36, 8.29], [7.3, 4.95, 9.15], [7.31, 9.57, 9.35], [5.22, 3.57, 9.85], [7.31, 7.22, 10.17], [5.22, 1.12, 10.44], [5.21, 5.89, 10.75], [7.31, 0.39, 11.45], [5.22, 8.85, 12.26], [7.31, 3.47, 12.43], [5.22, 5.8, 13.21], [7.31, 0.47, 13.98], [7.31, 6.57, 14.2], [5.22, 1.82, 14.52], [7.31, 8.93, 14.93], [5.22, 4.18, 15.25], [5.22, 10.29, 15.46], [7.31, 4.96, 16.24], [5.22, 7.28, 17.02], [7.31, 1.91, 17.18], [5.22, 10.33, 17.96], [7.31, 4.91, 18.74], [7.31, 9.55, 18.95], [5.22, 3.55, 19.27], [7.31, 7.2, 19.68], [5.22, 1.2, 20.0], [5.22, 5.84, 20.22], [7.31, 0.42, 20.99], [5.22, 8.85, 21.77], [7.31, 3.47, 21.94], [5.22, 5.8, 22.72], [7.31, 0.47, 23.49], [7.31, 6.57, 23.71], [5.22, 1.82, 24.03], [7.31, 8.93, 24.44], [5.25, 4.26, 24.8], [5.22, 10.25, 24.79], [7.31, 4.97, 25.94], [5.23, 7.32, 26.57], [7.3, 1.82, 26.68], [5.03, 10.35, 27.17], [7.15, 5.35, 29.17], [8.12, 10.36, 29.37], [5.68, 2.05, 29.45], [7.3, 7.97, 29.34], [5.52, 9.89, 29.39], [4.78, 5.42, 29.37], [7.11, 3.32, 45.17], [6.59, 4.99, 42.94], [0.01, 4.67, 41.79], [7.09, 3.38, 40.65], [6.58, 5.03, 38.4], [7.08, 3.38, 36.11], [0.0, 4.67, 35.04], [6.57, 4.99, 33.74], [7.08, 3.35, 32.4], [0.03, 4.65, 31.42], [1.04, 1.36, 45.17], [0.52, 3.03, 42.94], [2.29, 2.72, 41.79], [1.02, 1.42, 40.65], [0.51, 3.07, 38.4], [1.01, 1.43, 36.11], [2.28, 2.72, 35.04], [0.49, 3.03, 33.75], [1.01, 1.4, 32.48], [2.25, 2.68, 31.43], [4.08, 2.34, 45.17], [3.55, 4.01, 42.94], [5.32, 3.7, 41.79], [4.05, 2.4, 40.65], [3.54, 4.05, 38.4], [4.05, 2.41, 36.11], [5.32, 3.69, 35.03], [3.56, 4.02, 33.75], [4.05, 2.39, 32.42], [5.29, 3.7, 31.32], [0.28, 9.18, 45.17], [8.11, 0.1, 42.94], [1.53, 10.54, 41.79], [0.26, 9.24, 40.65], [8.1, 0.14, 38.4], [0.25, 9.25, 36.11], [1.52, 10.54, 35.04], [8.1, 0.12, 33.75], [0.27, 9.2, 32.48], [1.54, 10.51, 31.44], [3.32, 10.16, 45.17], [2.8, 1.08, 42.94], [4.56, 0.76, 41.79], [3.3, 10.22, 40.65], [2.78, 1.12, 38.4], [3.29, 10.23, 36.11], [4.56, 0.76, 35.03], [2.79, 1.08, 33.76], [3.3, 10.2, 32.49], [4.54, 0.72, 31.34], [6.35, 0.38, 45.17], [5.83, 2.05, 42.94], [7.6, 1.74, 41.79], [6.33, 0.44, 40.65], [5.82, 2.09, 38.4], [6.33, 0.45, 36.11], [7.59, 1.74, 35.03], [5.82, 2.07, 33.72], [6.32, 0.44, 32.43], [7.59, 1.7, 31.29], [7.87, 6.25, 45.17], [7.35, 7.92, 42.94], [0.77, 7.61, 41.79], [7.85, 6.31, 40.65], [7.34, 7.96, 38.4], [7.84, 6.32, 36.11], [0.76, 7.6, 35.04], [7.35, 7.92, 33.76], [7.86, 6.31, 32.46], [0.77, 7.56, 31.37], [2.56, 7.23, 45.17], [2.04, 8.9, 42.94], [3.8, 8.58, 41.79], [2.54, 7.29, 40.65], [2.02, 8.94, 38.4], [2.53, 7.29, 36.11], [3.8, 8.58, 35.04], [2.04, 8.9, 33.76], [2.55, 7.29, 32.47], [3.82, 8.61, 31.39], [5.59, 8.2, 45.17], [5.07, 9.87, 42.94], [6.84, 9.56, 41.79], [5.57, 8.26, 40.65], [5.06, 9.91, 38.4], [5.57, 8.27, 36.11], [6.83, 9.56, 35.04], [5.07, 9.89, 33.75], [5.57, 8.23, 32.45], [6.87, 9.52, 31.45], [1.8, 4.29, 45.17], [1.28, 5.96, 42.94], [3.05, 5.65, 41.79], [1.78, 4.35, 40.65], [1.26, 6.0, 38.4], [1.77, 4.36, 36.11], [3.04, 5.65, 35.04], [1.27, 5.98, 33.76], [1.78, 4.34, 32.47], [3.05, 5.65, 31.42], [4.83, 5.27, 45.17], [4.31, 6.94, 42.94], [6.08, 6.63, 41.79], [4.81, 5.33, 40.65], [4.3, 6.98, 38.4], [4.81, 5.34, 36.11], [6.08, 6.62, 35.04], [4.32, 6.95, 33.74], [4.81, 5.34, 32.45], [6.13, 6.59, 31.37]], "largest_force_eV_per_A": 0.042}, "notes_on_the_results": {"warnings": ["The joined cell has rearranged, moving an atom of Cu in BaCu₂Se₂ by 2.1 Å, and another search could end elsewhere.", "The crystals have begun to react or mix, and the values include that. These atoms have lost at least half of their shortest bonds to their own crystal, and are bonded to the other: 1 Se of BaCu₂Se₂ (from Cu to Ti).", "Alone, the slab of BaCu₂Se₂ has rearranged, moving an atom of Cu by 3.5 Å. Its bare levels are that slab's, and the work is measured against it."]}, "run_times": ["structure search with the learned potential PET-MAD and D3 (210 atoms): 915 s on 16 vCPUs (AMD EPYC).", "r²SCAN+rVV10 potentials and edges of a bulk crystal in our DFT code (20 atoms): 10 s on 16 vCPUs (AMD EPYC).", "HSE06 band edges of a bulk crystal in our DFT code (20 atoms): 23 s on 60 vCPUs (AMD EPYC).", "r²SCAN+rVV10 relaxation of a slab in our DFT code, 5 runs (100 to 210 atoms): 164 to 1,514 s each on 16 vCPUs (AMD EPYC, Intel Xeon).", "r²SCAN+rVV10 single point of a slab in our DFT code, 2 runs (210 atoms): 543 to 657 s each on 60 vCPUs (Intel Xeon).", "r²SCAN+rVV10 single point of a slab in our DFT code, 3 runs (100 to 110 atoms): 140 to 415 s each on 16 vCPUs (AMD EPYC, Intel Xeon)."]}